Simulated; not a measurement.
{"subject": "Diffusion of Mo along the coincidence interface of Ru(0001) with Ta-terminated WC-type TaN(0001)", "series": ["Solutes and the host's own atoms diffusing along the coincidence interface of Ru(0001) with Ta-terminated WC-type TaN(0001), in which the moving element changes", "Diffusion of Mo along interfaces of Ru (hcp), in which the liner or cap changes"], "method": "Plane-wave PAW r²SCAN, at a cutoff of 510 eV, with no spin–orbit coupling, zero-point energy, tunnelling or entropy. The periodic cell has 187 sites and one defect, 10.8 Å from its images. Its size is fixed, as are the atoms at its second interface, 13.0 Å away through the Ru and 10.9 Å on the other side. The perfect crystal's cell has 96 sites, and meshes that are about as dense. A learned potential proposed the defect's forms and the hops between them, some of several atoms at once, from 4.5 Å into the Ru, where heights are negative, to 1.0 Å beyond the interface. The guest wasn't tried on the sites of the TaN or inside that, where it may lie lower. An optimiser of ours then relaxed on r²SCAN's forces the forms that might be lowest, and the forms and saddles of the lowest routes, aiming at 0.03 eV/Å, on 4 k-points and with a Gaussian smearing of 0.25 eV. Those runs had no spin. It passed by those of the host's hops that the potential, corrected by the case's DFT results, put about 0.3 eV or more under their route's top. Hops in which atoms pass from site to site in a ring round the cell were left out. Each relaxed hop was traced from end to end, in steps that move no atom by more than about 1 Å, so a short one may have no points but its ends and its top. No frequencies were calculated. Each energy is a single point on 25 k-points, with a search for lower electronic states, extrapolated from a smearing of 0.15 eV. There the program solves a few k-points and interpolates to the rest, and the search's trials take a coarser mesh. The other methods are such single points on r²SCAN's deciding structures, on 25 k-points, scaled to their own volume of Ru: PBEsol (480 eV, lengths × 0.9954) and RPBE (480 eV, lengths × 1.0116). Lengths, charges and moments are r²SCAN's. A route is a chain of hops that carries Mo on without end, at least partly along the named direction, and its migration barrier is its highest point over that defect's lowest form. A guest and its vacancy or extra atom travel together, within about half the cell's width, so routes on which they part are left out. Each activation energy counts from the lowest state in its own cell, so where the interface binds the mover it can have a higher one than the crystal and still carry more. An activation energy adds the cost of forming that defect from the lowest state of Mo in the same cell, with the host's atoms taken from or given to the perfect crystal.", "known_errors": "In random cases without a gap, a second search, twice as hard and on another potential, changed the easiest direction's value by 0.03 eV on average (2% of the mean value), and by over 0.1 eV in 4 of 32, and the other direction's by 0.02 eV on average (1% of the mean value), and by over 0.1 eV in 3 of 32. In tests, mostly of metals' grain boundaries, a new search in a cell of about twice the area changed the easiest direction's value by 0.15 eV on average (8% of the mean value), and by over 0.1 eV in 7 of 12, and the other direction's by 0.13 eV on average (6% of the mean value), and by over 0.1 eV in 3 of 11. One ordered boundary or interface at 0 K isn't a real one, which is more disordered and has many routes.", "lab_check": "This sort missed its lab check, of activation energies along wires' interfaces. Differences between liners or caps were off by 0.39 eV, or 128% of their measured size. Real liners and caps are often amorphous, and ours are crystals.", "clean_interface": {"method": "r²SCAN", "surface_cells_of_wire_and_partner": [16, 13], "angle_between_their_shortest_lattice_vectors_deg": 13.9, "wire_strain_percent": 0, "partner_principal_strains_percent": [2.2, 2.2], "wire_thickness_A": 13.0, "partner_thickness_A": 10.9, "wire_atoms_in_a_full_layer": 16, "wire_atoms_added_at_the_interface": 0, "wires_outer_layers": [{"atoms": 16, "spacing_from_the_partners_first_layer_A": 2.29}], "pairs_across_the_interface": {"Ru-N": {"shortest_A": 3.73}, "Ru-Ta": {"shortest_A": 2.5, "within_3.79_A": {"pairs_per_nm2": 53.3, "mean_A": 3.03}}}, "work_of_separation_J_m2": 5.61, "work_of_parting_one_layer_within_the_wire_J_m2": 4.87, "found_by": "learned potentials' searches over translations and the number of the wire's atoms, with the lowest forms relaxed in r²SCAN. The orientation and termination were chosen, and the interface was kept sharp."}, "doubts": ["Some of these results are doubtful; see the notes after them."], "in_the_perfect_crystal": [{"defect": "Mo on a site", "searched": {"PET-MAD": {"starts": 5, "forms": 1}, "r²SCAN": {"forms": 1}}, "forms": [{"form": "A", "Mo": {"neighbours_A": {"Ru": [2.65, 2.65, 2.65, 2.65, 2.65, 2.65, 2.72, 2.72, 2.72, 2.72, 2.72, 2.72]}, "next_atom_beyond_those_A": 3.78, "Voronoi_volume_A3": 13.7, "from_the_nearest_Ru_site_A": 0.0, "Bader_charge_e": 0.85}, "over_the_lowest_form_eV": {"r²SCAN": 0.0}}], "lowest_form_over_the_lowest_state_of_Mo_here_eV": {"r²SCAN": 0.0, "PBEsol": 0.0, "RPBE": 0.0}}, {"defect": "Mo in place of Ru, with one Ru vacancy", "searched": {"PET-MAD": {"starts": 40, "forms": 15, "paths": 56}, "r²SCAN": {"forms": 11, "paths": 4, "further_tops_looked_at": 10}}, "forms": [{"form": "A", "Mo": {"neighbours_A": {"Ru": [2.64, 2.65, 2.65, 2.66, 2.67, 2.68, 2.69, 2.71, 2.71, 2.72, 2.73, 2.73]}, "next_atom_beyond_those_A": 3.76, "Voronoi_volume_A3": 13.7, "from_the_nearest_Ru_site_A": 0.03, "Bader_charge_e": 0.86}, "emptiest_Ru_site_before_it_was_emptied": {"neighbours_A": {"Ru": [2.64, 2.64, 2.64, 2.64, 2.64, 2.64, 2.7, 2.7, 2.7, 2.7, 2.7, 2.7]}, "next_atom_beyond_those_A": 3.78, "Voronoi_volume_A3": 13.5}, "nearest_atom_to_that_site_now_A": 2.59, "Mo_to_that_A": 5.02, "over_the_lowest_form_eV": {"r²SCAN": 0.0}}, {"form": "B", "Mo": {"neighbours_A": {"Ru": [2.65, 2.65, 2.65, 2.65, 2.65, 2.65, 2.72, 2.72, 2.72, 2.72, 2.74, 2.74]}, "next_atom_beyond_those_A": 3.77, "Voronoi_volume_A3": 13.7, "from_the_nearest_Ru_site_A": 0.0, "Bader_charge_e": 0.87}, "emptiest_Ru_site_before_it_was_emptied": {"neighbours_A": {"Ru": [2.64, 2.64, 2.64, 2.64, 2.64, 2.64, 2.7, 2.7, 2.7, 2.7, 2.7, 2.7]}, "next_atom_beyond_those_A": 3.78, "Voronoi_volume_A3": 13.5}, "nearest_atom_to_that_site_now_A": 2.61, "Mo_to_that_A": 5.41, "over_the_lowest_form_eV": {"r²SCAN": 0.0}}, {"form": "C", "Mo": {"neighbours_A": {"Ru": [2.62, 2.62, 2.63, 2.63, 2.68, 2.69, 2.69, 2.72, 2.72, 2.78, 2.78]}, "next_atom_beyond_those_A": 3.71, "Voronoi_volume_A3": 14.9, "from_the_nearest_Ru_site_A": 0.09, "Bader_charge_e": 0.83}, "emptiest_Ru_site_before_it_was_emptied": {"neighbours_A": {"Ru": [2.64, 2.64, 2.64, 2.64, 2.64, 2.64, 2.7, 2.7, 2.7, 2.7, 2.7, 2.7]}, "next_atom_beyond_those_A": 3.78, "Voronoi_volume_A3": 13.5}, "nearest_atom_to_that_site_now_A": 2.55, "Mo_to_that_A": 2.55, "over_the_lowest_form_eV": {"r²SCAN": 0.02}}, {"form": "D", "Mo": {"neighbours_A": {"Ru": [2.65, 2.65, 2.65, 2.65, 2.65, 2.66, 2.71, 2.72, 2.72, 2.72, 2.72, 2.76]}, "next_atom_beyond_those_A": 3.77, "Voronoi_volume_A3": 13.7, "from_the_nearest_Ru_site_A": 0.01, "Bader_charge_e": 0.85}, "emptiest_Ru_site_before_it_was_emptied": {"neighbours_A": {"Ru": [2.64, 2.64, 2.64, 2.64, 2.64, 2.64, 2.7, 2.7, 2.7, 2.7, 2.7, 2.7]}, "next_atom_beyond_those_A": 3.78, "Voronoi_volume_A3": 13.5}, "nearest_atom_to_that_site_now_A": 2.6, "Mo_to_that_A": 4.65, "over_the_lowest_form_eV": {"r²SCAN": 0.07}}, {"form": "E", "Mo": {"neighbours_A": {"Ru": [2.65, 2.65, 2.65, 2.65, 2.65, 2.65, 2.72, 2.72, 2.72, 2.72, 2.73, 2.73]}, "next_atom_beyond_those_A": 3.78, "Voronoi_volume_A3": 13.7, "from_the_nearest_Ru_site_A": 0.0, "Bader_charge_e": 0.85}, "emptiest_Ru_site_before_it_was_emptied": {"neighbours_A": {"Ru": [2.64, 2.64, 2.64, 2.64, 2.64, 2.64, 2.7, 2.7, 2.7, 2.7, 2.7, 2.7]}, "next_atom_beyond_those_A": 3.78, "Voronoi_volume_A3": 13.5}, "nearest_atom_to_that_site_now_A": 2.61, "Mo_to_that_A": 6.02, "over_the_lowest_form_eV": {"r²SCAN": 0.08}}], "lowest_form_over_the_lowest_state_of_Mo_here_eV": {"r²SCAN": 2.81, "PBEsol": 3.04, "RPBE": 2.65}, "main_hops": [{"hop": 1, "between_forms": ["C", "C"], "atoms_that_move_A": [["Mo", 2.46]], "Mo_at_the_top": {"neighbours_A": {"Ru": [2.45, 2.45, 2.45, 2.45]}, "next_atom_beyond_those_A": 2.99, "Voronoi_volume_A3": 17.3, "Bader_charge_e": 0.84}, "top_over_its_two_ends_eV": {"r²SCAN": [1.59, 1.59]}, "top_over_the_lowest_form_eV": {"r²SCAN": 1.61}}, {"hop": 2, "between_forms": ["C", "D"], "atoms_that_move_A": [["Ru", 2.67]], "Ru_at_the_top": {"neighbours_A": {"Ru": [2.39, 2.44, 2.44, 2.54, 2.8, 2.81, 2.84, 2.84]}, "next_atom_beyond_those_A": 3.45, "Voronoi_volume_A3": 16.7, "Bader_charge_e": 0.08}, "top_over_its_two_ends_eV": {"r²SCAN": [2.31, 2.27]}, "top_over_the_lowest_form_eV": {"r²SCAN": 2.34}}, {"hop": 3, "between_forms": ["E", "B"], "atoms_that_move_A": [["Ru", 2.58]], "Ru_at_the_top": {"neighbours_A": {"Ru": [2.45, 2.45, 2.45, 2.45]}, "next_atom_beyond_those_A": 2.94, "Voronoi_volume_A3": 17.2, "Bader_charge_e": 0.08}, "top_over_its_two_ends_eV": {"r²SCAN": [2.3, 2.37]}, "top_over_the_lowest_form_eV": {"r²SCAN": 2.37}}, {"hop": 4, "between_forms": ["E", "D"], "atoms_that_move_A": [["Ru", 2.68]], "Ru_at_the_top": {"neighbours_A": {"Ru": [2.39, 2.44, 2.44, 2.55, 2.79, 2.81, 2.81, 2.82]}, "next_atom_beyond_those_A": 3.47, "Voronoi_volume_A3": 16.7, "Bader_charge_e": 0.09}, "top_over_its_two_ends_eV": {"r²SCAN": [2.37, 2.38]}, "top_over_the_lowest_form_eV": {"r²SCAN": 2.45}}], "lowest_route_in_any_direction": {"hops_in_a_repeat": 14, "repeat_A": 4.26, "highest_hop": 4, "migration_barrier_eV": {"r²SCAN": 2.45, "PBEsol": 2.52, "RPBE": 2.25}}}, {"defect": "Mo as an interstitial, or on a site beside an interstitial Ru atom", "not_calculated": "The learned potential put this defect's forms, and any routes that it found, over 1 eV above another's."}], "at_the_interface": [{"defect": "Mo on a site", "searched": {"PET-MAD": {"starts": 28, "forms": 12}, "r²SCAN": {"forms": 6}}, "forms": [{"form": "A", "Mo": {"height_A": -3.24, "neighbours_A": {"Ru": [2.61, 2.64, 2.67, 2.67, 2.69, 2.69, 2.7, 2.7, 2.72, 2.73, 2.73, 2.75]}, "next_atom_beyond_those_A": 3.65, "Voronoi_volume_A3": 13.8, "from_the_nearest_Ru_site_A": 0.02, "Bader_charge_e": 0.86}, "over_the_lowest_form_eV": {"r²SCAN": 0.0}}, {"form": "B", "Mo": {"height_A": -3.24, "neighbours_A": {"Ru": [2.63, 2.66, 2.66, 2.67, 2.67, 2.7, 2.7, 2.7, 2.7, 2.71, 2.71, 2.72]}, "next_atom_beyond_those_A": 3.75, "Voronoi_volume_A3": 13.7, "from_the_nearest_Ru_site_A": 0.03, "Bader_charge_e": 0.85}, "over_the_lowest_form_eV": {"r²SCAN": 0.02}}, {"form": "C", "Mo": {"height_A": -3.29, "neighbours_A": {"Ru": [2.62, 2.62, 2.63, 2.66, 2.66, 2.68, 2.7, 2.7, 2.72, 2.72, 2.72, 2.75]}, "next_atom_beyond_those_A": 3.62, "Voronoi_volume_A3": 13.6, "from_the_nearest_Ru_site_A": 0.03, "Bader_charge_e": 0.85}, "over_the_lowest_form_eV": {"r²SCAN": 0.1}}], "lowest_form_over_the_lowest_state_of_Mo_here_eV": {"r²SCAN": 0.0, "PBEsol": 0.0, "RPBE": 0.0}}, {"defect": "Mo in place of Ru, with one Ru vacancy", "searched": {"PET-MAD": {"starts": 292, "forms": 272, "paths": 534}, "r²SCAN": {"forms": 36, "paths": 17, "further_tops_looked_at": 10}}, "forms": [{"form": "A", "Mo": {"height_A": -3.24, "neighbours_A": {"Ru": [2.6, 2.62, 2.66, 2.68, 2.69, 2.7, 2.71, 2.71, 2.71, 2.72, 2.73, 2.75]}, "next_atom_beyond_those_A": 3.74, "Voronoi_volume_A3": 13.7, "from_the_nearest_Ru_site_A": 0.1, "Bader_charge_e": 0.85}, "emptiest_Ru_site_before_it_was_emptied": {"height_A": -1.25, "neighbours_A": {"Ta": [2.5], "Ru": [2.56, 2.6, 2.63, 2.64, 2.64, 2.64, 2.71, 2.73, 2.79]}, "next_atom_beyond_those_A": 3.45, "Voronoi_volume_A3": 14.2}, "nearest_atom_to_that_site_now_A": 2.28, "Mo_to_that_A": 5.73, "over_the_lowest_form_eV": {"r²SCAN": 0.0}}, {"form": "B", "Mo": {"height_A": -3.16, "neighbours_A": {"Ru": [2.6, 2.61, 2.63, 2.65, 2.71, 2.71, 2.72, 2.74, 2.74, 2.76, 2.82]}, "next_atom_beyond_those_A": 3.55, "Voronoi_volume_A3": 15.1, "from_the_nearest_Ru_site_A": 0.23, "Bader_charge_e": 0.84}, "emptiest_Ru_site_before_it_was_emptied": {"height_A": -1.25, "neighbours_A": {"Ta": [2.5], "Ru": [2.56, 2.6, 2.63, 2.64, 2.64, 2.64, 2.71, 2.73, 2.79]}, "next_atom_beyond_those_A": 3.45, "Voronoi_volume_A3": 14.2}, "nearest_atom_to_that_site_now_A": 2.28, "Mo_to_that_A": 2.34, "over_the_lowest_form_eV": {"r²SCAN": 0.05}}, {"form": "C", "Mo": {"height_A": -3.23, "neighbours_A": {"Ru": [2.6, 2.65, 2.66, 2.67, 2.68, 2.69, 2.71, 2.71, 2.71, 2.71, 2.73, 2.74]}, "next_atom_beyond_those_A": 3.77, "Voronoi_volume_A3": 13.7, "from_the_nearest_Ru_site_A": 0.08, "Bader_charge_e": 0.84}, "emptiest_Ru_site_before_it_was_emptied": {"height_A": -1.25, "neighbours_A": {"Ta": [2.5], "Ru": [2.56, 2.6, 2.63, 2.64, 2.64, 2.64, 2.71, 2.73, 2.79]}, "next_atom_beyond_those_A": 3.45, "Voronoi_volume_A3": 14.2}, "nearest_atom_to_that_site_now_A": 2.27, "Mo_to_that_A": 3.76, "over_the_lowest_form_eV": {"r²SCAN": 0.07}}, {"form": "D", "Mo": {"height_A": -3.34, "neighbours_A": {"Ru": [2.53, 2.58, 2.62, 2.64, 2.65, 2.69, 2.71, 2.71, 2.72, 2.75, 2.79]}, "next_atom_beyond_those_A": 3.63, "Voronoi_volume_A3": 14.3, "from_the_nearest_Ru_site_A": 0.03, "Bader_charge_e": 0.83}, "emptiest_Ru_site_before_it_was_emptied": {"height_A": -3.31, "neighbours_A": {"Ru": [2.56, 2.6, 2.61, 2.65, 2.66, 2.69, 2.69, 2.71, 2.71, 2.71, 2.72, 2.74]}, "next_atom_beyond_those_A": 3.71, "Voronoi_volume_A3": 13.4}, "nearest_atom_to_that_site_now_A": 2.26, "Mo_to_that_A": 2.71, "over_the_lowest_form_eV": {"r²SCAN": 0.97}}, {"form": "E", "Mo": {"height_A": -3.25, "neighbours_A": {"Ru": [2.54, 2.64, 2.66, 2.67, 2.68, 2.68, 2.68, 2.75, 2.77, 2.78, 2.79]}, "next_atom_beyond_those_A": 3.54, "Voronoi_volume_A3": 15.0, "from_the_nearest_Ru_site_A": 0.13, "Bader_charge_e": 0.82}, "emptiest_Ru_site_before_it_was_emptied": {"height_A": -3.31, "neighbours_A": {"Ru": [2.6, 2.62, 2.63, 2.63, 2.64, 2.66, 2.68, 2.69, 2.7, 2.71, 2.72, 2.74]}, "next_atom_beyond_those_A": 3.64, "Voronoi_volume_A3": 13.4}, "nearest_atom_to_that_site_now_A": 2.49, "Mo_to_that_A": 2.6, "over_the_lowest_form_eV": {"r²SCAN": 1.12}}, {"form": "F", "Mo": {"height_A": -1.21, "neighbours_A": {"Ru": [2.56, 2.58, 2.58, 2.6, 2.62, 2.7, 2.79, 3.01], "Ta": [2.64, 3.17, 3.18]}, "next_atom_beyond_those_A": 3.57, "Voronoi_volume_A3": 15.5, "from_the_nearest_Ru_site_A": 0.11, "Bader_charge_e": 0.5}, "emptiest_Ru_site_before_it_was_emptied": {"height_A": -1.11, "neighbours_A": {"Ru": [2.63, 2.63, 2.65, 2.65, 2.65, 2.67, 2.69, 2.74, 2.85], "Ta": [2.74, 2.75, 3.14]}, "next_atom_beyond_those_A": 3.76, "Voronoi_volume_A3": 14.3}, "nearest_atom_to_that_site_now_A": 2.47, "Mo_to_that_A": 2.75, "over_the_lowest_form_eV": {"r²SCAN": 1.45}}, {"form": "G", "Mo": {"height_A": -1.22, "neighbours_A": {"Ru": [2.55, 2.55, 2.59, 2.6, 2.68, 2.72, 2.76, 2.84], "Ta": [2.62]}, "next_atom_beyond_those_A": 3.14, "Voronoi_volume_A3": 15.2, "from_the_nearest_Ru_site_A": 0.07, "Bader_charge_e": 0.5}, "emptiest_Ru_site_before_it_was_emptied": {"height_A": -1.11, "neighbours_A": {"Ta": [2.61, 2.86, 3.22], "Ru": [2.63, 2.65, 2.68, 2.69, 2.69, 2.73, 2.75, 2.76, 2.76]}, "next_atom_beyond_those_A": 3.71, "Voronoi_volume_A3": 14.5}, "nearest_atom_to_that_site_now_A": 2.47, "Mo_to_that_A": 2.78, "over_the_lowest_form_eV": {"r²SCAN": 1.56}}], "lowest_form_over_the_lowest_state_of_Mo_here_eV": {"r²SCAN": 1.38, "PBEsol": 1.54, "RPBE": 1.33}, "main_hops": [{"hop": 1, "between_forms": ["E", "D"], "atoms_that_move_A": [["Mo", 2.6]], "Mo_at_the_top": {"height_A": -3.18, "neighbours_A": {"Ru": [2.38, 2.44, 2.53, 2.54, 2.72, 2.77, 2.9, 2.93]}, "next_atom_beyond_those_A": 3.31, "Voronoi_volume_A3": 16.8, "Bader_charge_e": 0.86}, "top_over_its_two_ends_eV": {"r²SCAN": [1.44, 1.6]}, "top_over_the_lowest_form_eV": {"r²SCAN": 2.56}}, {"hop": 2, "between_forms": ["one that isn't listed", "one that isn't listed"], "atoms_that_move_A": [["Ru", 2.84]], "Ru_at_the_top": {"height_A": -1.0, "neighbours_A": {"Ta": [2.44], "Ru": [2.44, 2.47, 2.49]}, "next_atom_beyond_those_A": 2.82, "Voronoi_volume_A3": 17.0, "Bader_charge_e": -0.41}, "top_over_the_lowest_form_eV": {"r²SCAN": 2.73}}, {"hop": 3, "between_forms": ["one that isn't listed", "one that isn't listed"], "atoms_that_move_A": [["Ru", 2.46]], "Ru_at_the_top": {"height_A": -0.93, "neighbours_A": {"Ru": [2.55, 2.6, 2.64], "Ta": [2.6, 2.61]}, "next_atom_beyond_those_A": 2.91, "Voronoi_volume_A3": 18.0, "Bader_charge_e": -0.47, "moment_muB": 0.49}, "top_over_the_lowest_form_eV": {"r²SCAN": 2.74}}, {"hop": 4, "between_forms": ["F", "G"], "atoms_that_move_A": [["Ru", 2.45]], "Ru_at_the_top": {"height_A": -0.96, "neighbours_A": {"Ru": [2.54, 2.7], "Mo": [2.56], "Ta": [2.61, 2.65]}, "next_atom_beyond_those_A": 3.02, "Voronoi_volume_A3": 17.9, "Bader_charge_e": -0.56}, "top_over_its_two_ends_eV": {"r²SCAN": [1.33, 1.22]}, "top_over_the_lowest_form_eV": {"r²SCAN": 2.78}}], "lowest_route_along_[2-1-10]": {"hops_in_a_repeat": 24, "repeat_A": {"[2-1-10]": 10.82, "[01-10]": 0.0}, "highest_hop": 4, "migration_barrier_eV": {"r²SCAN": 2.78, "PBEsol": 2.86, "RPBE": 2.59}}, "lowest_route_along_[01-10]": {"hops_in_a_repeat": 24, "repeat_A": {"[2-1-10]": 5.41, "[01-10]": 9.37}, "highest_hop": 4, "migration_barrier_eV": {"r²SCAN": 2.78, "PBEsol": 2.86, "RPBE": 2.59}}}, {"defect": "Mo as an interstitial, or on a site beside an interstitial Ru atom", "not_calculated": "The learned potential put this defect's forms, and any routes that it found, over 1 eV above another's."}], "result": {"in the perfect crystal": {"carried_in_r²SCAN_by": "Mo in place of Ru, with one Ru vacancy", "activation_energy_eV": {"r²SCAN": 5.26, "PBEsol": 5.55, "RPBE": 4.9}}, "along [2-1-10]": {"carried_in_r²SCAN_by": "Mo in place of Ru, with one Ru vacancy", "activation_energy_eV": {"r²SCAN": 4.16, "PBEsol": 4.41, "RPBE": 3.92}}, "along [01-10]": {"carried_in_r²SCAN_by": "Mo in place of Ru, with one Ru vacancy", "activation_energy_eV": {"r²SCAN": 4.16, "PBEsol": 4.41, "RPBE": 3.92}}, "segregation_energy_eV_negative_if_bound": {"r²SCAN": -0.12, "PBEsol": -0.12, "RPBE": -0.11}, "easiest_top_over_the_lowest_state_in_the_perfect_crystal_eV": {"r²SCAN": 4.04, "PBEsol": 4.29, "RPBE": 3.82}, "easiest_direction_less_the_perfect_crystal_eV": {"r²SCAN": -1.1, "PBEsol": -1.14, "RPBE": -0.97}, "agreement": "The methods agree on the sign. In r²SCAN, PBEsol and RPBE the activation energy is lower along the interface. They span 0.17 eV, or 15% of the largest.", "with_the_segregation_energy_counted": {"about": "That difference plus the segregation energy is the change in the activation energy of the flux of Mo, while it's dilute and in equilibrium with the perfect crystal. A strongly bound one soon fills its sites, and then gains less.", "easiest_direction_less_the_perfect_crystal_eV": {"r²SCAN": -1.22, "PBEsol": -1.26, "RPBE": -1.08}, "agreement": "The methods agree on the sign. In r²SCAN, PBEsol and RPBE that flux has a lower activation energy along the interface. They span 0.18 eV, or 14% of the largest."}, "log10_rates": {"about": "The common logarithm of (kT/h) exp(−E/kT), per second, with that activation energy as E. The prefactor is assumed, and entropies and correlation are left out, so it may be off by a few powers of ten.", "at_100_C": {"easiest direction": {"r²SCAN": -43.3, "PBEsol": -46.7, "RPBE": -40.1, "spread": 6.6}, "perfect crystal": {"r²SCAN": -58.2, "PBEsol": -62.1, "RPBE": -53.3, "spread": 8.8}}, "at_400_C": {"easiest direction": {"r²SCAN": -18.0, "PBEsol": -19.9, "RPBE": -16.2, "spread": 3.7}, "perfect crystal": {"r²SCAN": -26.2, "PBEsol": -28.4, "RPBE": -23.5, "spread": 4.9}}}}, "structures": {"of": "Mo in place of Ru, with one Ru vacancy, at the interface, relaxed in r²SCAN", "cell_A": [[10.8172, 0.0, 0.0], [-5.4086, 9.368, 0.0], [-5.4086, 3.1227, 23.8692]], "interface_at_z_A": 11.93, "symbols": "N N N N N N N N N N N N N Ta Ta Ta Ta Ta Ta Ta Ta Ta Ta Ta Ta Ta Ru Ru Ru Ru Ru Ru Ru Ru Ru Ru Ru Ru Ru Ru Ru Ru Ta Ta Ta Ta Ta Ta Ta Ta Ta Ta Ta Ta Ta N N N N N N N N N N N N N Ta Ta Ta Ta Ta Ta Ta Ta Ta Ta Ta Ta Ta N N N N N N N N N N N N N Ta Ta Ta Ta Ta Ta Ta Ta Ta Ta Ta Ta Ta Ru Ru Ru Ru Ru Ru Ru Ru Ru Ru Ru Ru Ru Ru Ru Ru Ru Ru Ru Ru Ru Ru Ru Ru Ru Ru Ru Ru Ru Ru Ru Ru Ru Ru Ru Ru Ru Ru Ru Ru Ru Ru Ru Ru Ru Ru Ru Ru Ru Ru Ru Ru Ru Ru Ru Ru Ru Ru Ru Ru Ru Ru Ru Ru Ru Ru Ru Ru Ru Ru Ru Ru Ru Ru Ru Ru Ru Ru Mo", "lowest_form_A": [[-4.16, 4.31, 20.25], [-6.24, 6.51, 20.22], [3.75, 3.62, 20.25], [2.49, 8.67, 20.22], [1.67, 5.8, 20.26], [0.85, 2.87, 20.22], [0.4, 10.81, 20.25], [-0.45, 7.92, 20.26], [-1.23, 5.02, 20.26], [-7.48, 11.51, 20.22], [-2.53, 10.08, 20.22], [-3.35, 7.19, 20.22], [-5.41, 9.37, 20.2], [-2.44, 3.79, 21.71], [-4.62, 5.99, 21.71], [5.4, 3.12, 21.71], [-6.66, 8.22, 21.67], [3.34, 5.36, 21.71], [-2.89, 11.74, 21.71], [-8.73, 10.37, 21.71], [1.23, 7.56, 21.71], [0.52, 4.52, 21.71], [-5.78, 11.02, 21.67], [-0.91, 9.58, 21.71], [-1.76, 6.65, 21.71], [-3.8, 8.86, 21.67], [-4.06, 8.63, 0.07], [-0.05, 1.54, 0.07], [-1.35, 3.87, 0.1], [-2.65, 6.15, 0.1], [-1.39, 8.6, 0.1], [2.66, 1.69, 0.11], [1.4, 4.0, 0.1], [-0.0, 6.24, 0.09], [1.24, 8.59, 0.1], [5.3, 1.58, 0.25], [4.12, 3.98, 0.25], [2.72, 6.27, 0.1], [4.09, 8.56, 0.07], [8.02, 1.46, 0.11], [6.79, 3.8, 0.25], [5.54, 6.21, 0.11], [-2.37, 3.85, 13.05], [-4.56, 6.03, 13.06], [5.44, 3.17, 13.1], [-6.63, 8.24, 13.1], [3.37, 5.38, 13.08], [2.54, 2.42, 13.07], [2.15, 10.42, 13.07], [1.29, 7.61, 13.08], [0.56, 4.59, 13.07], [-5.75, 11.06, 13.1], [-0.87, 9.65, 13.1], [-1.62, 6.74, 12.9], [-3.76, 8.88, 13.08], [-4.11, 4.34, 14.52], [4.61, 6.54, 14.55], [3.78, 3.64, 14.53], [2.53, 8.71, 14.57], [1.71, 5.84, 14.53], [0.88, 2.91, 14.56], [0.44, 10.84, 14.54], [-0.4, 7.97, 14.5], [-1.19, 5.09, 14.48], [-2.03, 2.18, 14.56], [-2.5, 10.11, 14.56], [-3.29, 7.21, 14.49], [-5.38, 9.4, 14.57], [-2.46, 3.87, 15.94], [-4.54, 6.02, 15.94], [5.43, 3.15, 15.95], [-6.63, 8.2, 15.96], [3.36, 5.32, 15.95], [2.52, 2.43, 15.95], [2.1, 10.36, 15.96], [1.27, 7.48, 15.95], [0.45, 4.6, 15.94], [-5.8, 11.08, 15.96], [-0.82, 9.63, 15.95], [-1.64, 6.74, 15.9], [-3.72, 8.9, 15.95], [-4.14, 4.34, 17.39], [-6.22, 6.5, 17.39], [3.76, 3.63, 17.39], [2.5, 8.67, 17.39], [1.68, 5.79, 17.39], [0.85, 2.91, 17.39], [0.42, 10.83, 17.39], [-0.41, 7.94, 17.38], [-1.23, 5.07, 17.37], [-7.47, 11.55, 17.39], [-2.48, 10.11, 17.39], [-3.3, 7.21, 17.37], [-5.39, 9.38, 17.39], [-2.48, 3.85, 18.82], [-4.57, 6.01, 18.82], [5.42, 3.13, 18.83], [-6.65, 8.18, 18.81], [3.34, 5.3, 18.83], [-2.9, 11.78, 18.82], [-8.74, 10.34, 18.83], [1.25, 7.46, 18.83], [0.43, 4.58, 18.83], [-5.81, 11.06, 18.81], [-0.84, 9.61, 18.83], [-1.66, 6.72, 18.82], [-3.74, 8.89, 18.81], [-5.43, 9.35, 2.25], [-1.4, 2.29, 2.26], [-2.71, 4.65, 2.27], [-4.06, 7.03, 2.27], [-2.74, 9.39, 2.25], [1.3, 2.33, 2.27], [-0.02, 4.66, 2.22], [-1.38, 7.01, 2.24], [-0.04, 9.35, 2.28], [4.0, 2.35, 2.33], [2.69, 4.69, 2.28], [1.34, 7.01, 2.22], [2.69, 9.32, 2.27], [6.73, 2.28, 2.33], [5.43, 4.68, 2.33], [4.08, 7.01, 2.26], [4.03, 8.55, 4.38], [8.08, 1.51, 4.4], [6.74, 3.86, 4.41], [5.39, 6.23, 4.39], [-4.09, 8.57, 4.4], [-0.04, 1.52, 4.38], [-1.39, 3.87, 4.38], [-2.73, 6.22, 4.37], [-1.4, 8.56, 4.38], [2.65, 1.54, 4.39], [1.31, 3.88, 4.37], [-0.04, 6.21, 4.35], [1.31, 8.54, 4.38], [5.36, 1.52, 4.41], [4.02, 3.88, 4.42], [2.68, 6.22, 4.38], [2.66, 9.3, 6.56], [6.7, 2.29, 6.55], [5.36, 4.64, 6.56], [4.01, 6.98, 6.55], [-5.46, 9.33, 6.55], [-1.41, 2.29, 6.55], [-2.77, 4.64, 6.53], [-4.1, 6.99, 6.55], [-2.74, 9.34, 6.55], [1.29, 2.3, 6.56], [-0.06, 4.64, 6.52], [-1.4, 6.99, 6.52], [-0.05, 9.31, 6.56], [4.0, 2.29, 6.56], [2.64, 4.64, 6.55], [1.31, 6.96, 6.52], [4.03, 8.51, 8.68], [6.68, 3.84, 8.67], [5.37, 6.2, 8.67], [-4.11, 8.57, 8.68], [-0.08, 1.5, 8.67], [-1.47, 3.84, 8.64], [-2.72, 6.23, 8.62], [-1.41, 8.49, 8.69], [2.62, 1.53, 8.68], [1.25, 3.85, 8.65], [-0.11, 6.2, 8.61], [1.29, 8.47, 8.67], [5.34, 1.48, 8.68], [3.99, 3.84, 8.66], [2.67, 6.17, 8.66], [2.66, 9.15, 10.85], [6.63, 2.26, 10.84], [5.29, 4.57, 10.83], [4.07, 6.9, 10.83], [-5.48, 9.35, 10.85], [-1.51, 2.24, 10.83], [-2.86, 4.73, 10.75], [-3.98, 7.04, 10.79], [-2.7, 9.36, 10.81], [1.17, 2.37, 10.84], [-0.29, 4.71, 10.73], [1.24, 6.78, 10.74], [-0.01, 9.23, 10.82], [4.01, 2.3, 10.82], [2.64, 4.55, 10.79], [8.04, 1.46, 8.69]], "top_of_the_easiest_route_A": [[-4.16, 4.31, 20.25], [-6.24, 6.51, 20.22], [3.75, 3.62, 20.25], [2.49, 8.67, 20.22], [1.67, 5.8, 20.26], [0.85, 2.87, 20.22], [0.4, 10.81, 20.25], [-0.45, 7.92, 20.26], [-1.23, 5.02, 20.26], [-7.48, 11.51, 20.22], [-2.53, 10.08, 20.22], [-3.35, 7.19, 20.22], [-5.41, 9.37, 20.2], [-2.44, 3.79, 21.71], [-4.62, 5.99, 21.71], [5.4, 3.12, 21.71], [-6.66, 8.22, 21.67], [3.34, 5.36, 21.71], [-2.89, 11.74, 21.71], [-8.73, 10.37, 21.71], [1.23, 7.56, 21.71], [0.52, 4.52, 21.71], [-5.78, 11.02, 21.67], [-0.91, 9.58, 21.71], [-1.76, 6.65, 21.71], [-3.8, 8.86, 21.67], [-4.06, 8.63, 0.07], [-0.05, 1.54, 0.07], [-1.35, 3.87, 0.1], [-2.65, 6.15, 0.1], [-1.39, 8.6, 0.1], [2.66, 1.69, 0.11], [1.4, 4.0, 0.1], [-0.0, 6.24, 0.09], [1.24, 8.59, 0.1], [5.3, 1.58, 0.25], [4.12, 3.98, 0.25], [2.72, 6.27, 0.1], [4.09, 8.56, 0.07], [8.02, 1.46, 0.11], [6.79, 3.8, 0.25], [5.54, 6.21, 0.11], [-2.46, 3.83, 13.15], [-4.64, 6.03, 13.08], [5.42, 3.08, 13.03], [-6.7, 8.24, 13.09], [3.33, 5.38, 13.08], [2.5, 2.4, 13.08], [2.03, 10.36, 13.09], [1.17, 7.56, 13.09], [0.51, 4.59, 13.09], [-5.86, 11.09, 12.97], [-0.94, 9.58, 13.06], [-1.77, 6.7, 13.09], [-3.84, 8.9, 13.08], [-4.17, 4.32, 14.54], [4.56, 6.52, 14.56], [3.76, 3.63, 14.5], [2.47, 8.68, 14.56], [1.66, 5.82, 14.55], [0.83, 2.9, 14.52], [0.37, 10.81, 14.54], [-0.48, 7.93, 14.55], [-1.24, 5.06, 14.55], [-2.09, 2.17, 14.56], [-2.54, 10.1, 14.55], [-3.38, 7.22, 14.55], [-5.45, 9.41, 14.54], [-2.51, 3.85, 15.97], [-4.59, 6.01, 15.95], [5.39, 3.13, 15.94], [-6.68, 8.19, 15.96], [3.32, 5.31, 15.95], [2.48, 2.42, 15.94], [2.06, 10.34, 15.96], [1.23, 7.46, 15.96], [0.41, 4.58, 15.95], [-5.84, 11.07, 15.93], [-0.87, 9.62, 15.95], [-1.69, 6.73, 15.96], [-3.77, 8.9, 15.95], [-4.17, 4.33, 17.39], [-6.25, 6.49, 17.39], [3.74, 3.62, 17.39], [2.47, 8.66, 17.39], [1.65, 5.78, 17.4], [0.82, 2.9, 17.38], [0.39, 10.82, 17.39], [-0.44, 7.93, 17.4], [-1.25, 5.05, 17.4], [-7.5, 11.54, 17.39], [-2.51, 10.1, 17.39], [-3.34, 7.21, 17.39], [-5.42, 9.38, 17.38], [-2.5, 3.84, 18.83], [-4.58, 6.0, 18.82], [5.4, 3.13, 18.83], [-6.67, 8.18, 18.81], [3.32, 5.3, 18.83], [-2.92, 11.78, 18.82], [-8.75, 10.33, 18.83], [1.23, 7.46, 18.84], [0.42, 4.57, 18.83], [-5.83, 11.06, 18.81], [-0.85, 9.61, 18.83], [-1.67, 6.72, 18.84], [-3.76, 8.89, 18.81], [-5.4, 9.36, 2.24], [-1.37, 2.3, 2.26], [-2.69, 4.66, 2.27], [-4.03, 7.04, 2.26], [-2.72, 9.4, 2.25], [1.32, 2.34, 2.26], [0.0, 4.67, 2.23], [-1.35, 7.02, 2.22], [-0.02, 9.36, 2.27], [4.03, 2.36, 2.32], [2.72, 4.69, 2.27], [1.36, 7.02, 2.22], [2.72, 9.32, 2.26], [6.76, 2.29, 2.33], [5.45, 4.69, 2.33], [4.1, 7.01, 2.26], [4.08, 8.56, 4.38], [8.13, 1.51, 4.38], [6.78, 3.88, 4.42], [5.44, 6.24, 4.38], [-4.04, 8.58, 4.38], [0.01, 1.54, 4.37], [-1.34, 3.88, 4.38], [-2.68, 6.23, 4.37], [-1.35, 8.57, 4.36], [2.69, 1.55, 4.38], [1.36, 3.89, 4.37], [0.01, 6.23, 4.36], [1.36, 8.55, 4.38], [5.41, 1.53, 4.4], [4.07, 3.9, 4.42], [2.72, 6.23, 4.38], [2.72, 9.3, 6.52], [6.79, 2.3, 6.54], [5.44, 4.66, 6.55], [4.1, 6.98, 6.55], [-5.4, 9.34, 6.53], [-1.36, 2.29, 6.52], [-2.69, 4.67, 6.54], [-4.03, 7.01, 6.54], [-2.68, 9.35, 6.53], [1.35, 2.32, 6.54], [0.0, 4.66, 6.52], [-1.31, 7.02, 6.51], [0.03, 9.35, 6.55], [4.07, 2.32, 6.53], [2.71, 4.65, 6.54], [1.38, 6.98, 6.53], [4.11, 8.53, 8.67], [8.14, 1.46, 8.61], [6.79, 3.82, 8.7], [5.5, 6.21, 8.65], [-4.03, 8.59, 8.63], [-0.04, 1.54, 8.63], [-1.37, 3.82, 8.58], [-2.64, 6.3, 8.64], [-1.31, 8.61, 8.62], [2.7, 1.54, 8.64], [1.31, 3.86, 8.65], [0.03, 6.19, 8.64], [1.4, 8.51, 8.68], [5.45, 1.58, 8.64], [4.07, 3.86, 8.66], [2.78, 6.18, 8.63], [2.77, 9.06, 10.91], [5.42, 4.54, 10.84], [4.22, 6.84, 10.84], [-5.41, 9.36, 10.82], [-2.63, 2.4, 10.97], [-3.9, 7.18, 10.85], [-2.63, 9.43, 10.79], [1.31, 2.34, 10.79], [-0.29, 4.61, 10.77], [-1.01, 7.28, 10.8], [0.3, 9.67, 10.83], [4.01, 2.33, 10.8], [2.69, 4.55, 10.76], [1.47, 6.75, 10.75], [-2.8, 4.94, 10.75]]}, "notes_on_the_results": {"doubts": ["For Mo in place of Ru, with one Ru vacancy, at the interface: the host can rebuild around it into a structure that is 0.56 eV lower in r²SCAN, at the relaxations' settings. That was set aside, so its forms here are only metastable, and a route through rebuilt ones might have a lower top."]}, "run_times": ["search for forms and paths on the learned potential PET-MAD, 19 runs (95 to 187 atoms): 2 to 3,788 s each on 8 vCPUs (AMD EPYC, Intel Xeon).", "search for forms and paths on the learned potential PET-MAD, 2 runs (186 to 188 atoms): 3,992 to 10,078 s each on 16 vCPUs (AMD EPYC).", "force constants on the learned potential PET-MAD, from which DFT's optimiser starts, 19 runs (186 to 187 atoms): 57 to 364 s each on 8 vCPUs (AMD EPYC, Intel Xeon).", "r²SCAN relaxations of forms, paths and saddles in the DFT code, 22 runs (186 to 187 atoms): 20 to 183 s each on one H100.", "r²SCAN single point, with a search for lower electronic states, in the DFT code, 14 runs (186 to 187 atoms): 91 to 134 s each on one H100.", "PBEsol stresses of the perfect crystal, for its lattice, in the DFT code (2 atoms): 13 s on 16 vCPUs (AMD EPYC).", "PBEsol single point, with a search for lower electronic states, in the DFT code, 6 runs (186 to 187 atoms): 45 to 60 s each on one H100.", "RPBE stresses of the perfect crystal, for its lattice, in the DFT code (2 atoms): 13 s on 16 vCPUs (AMD EPYC).", "RPBE single point, with a search for lower electronic states, in the DFT code, 6 runs (186 to 187 atoms): 49 to 67 s each on one H100.", "r²SCAN single point, with a search for lower electronic states, in the DFT code (187 atoms): 1,473 s on 16 vCPUs (AMD EPYC).", "PBEsol single point, with a search for lower electronic states, in the DFT code (187 atoms): 732 s on 16 vCPUs (AMD EPYC).", "RPBE single point, with a search for lower electronic states, in the DFT code (187 atoms): 867 s on 16 vCPUs (AMD EPYC).", "r²SCAN relaxations of forms, paths and saddles in the DFT code, 21 runs (95 to 96 atoms): 152 to 2,478 s each on 8 vCPUs (AMD EPYC, Intel Xeon).", "r²SCAN single point, with a search for lower electronic states, in the DFT code, 11 runs (95 to 96 atoms): 584 to 2,020 s each on 8 vCPUs (AMD EPYC, AMD EPYC 9755, Intel Xeon).", "PBEsol single point, with a search for lower electronic states, in the DFT code, 5 runs (95 to 96 atoms): 355 to 1,407 s each on 8 vCPUs (AMD EPYC, Intel Xeon).", "RPBE single point, with a search for lower electronic states, in the DFT code, 5 runs (95 to 96 atoms): 338 to 1,329 s each on 8 vCPUs (AMD EPYC, Intel Xeon)."]}